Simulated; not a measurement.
{"material": "Fm-3m TaN(100) on R-3m CdCN₂(11-20)", "family": "metals on semiconductors and insulators", "design": {"substrate": "CdCN2", "film": "TaN Fm-3m", "fit": 1}, "method": "One abrupt interface between two stoichiometric slabs in vacuum, at 0 K, with the film strained to the substrate. Indices are on the axes of each space group's standard setting. Each crystal was relaxed beforehand in r²SCAN+rVV10 in VASP. The learned potential PET-MAD ranked its faces and endings, and with D3 chose the arrangement, and but for magnetic metals and some other magnets set the film's thinning and inner displacements and each slab's far face, which DFT holds as they are. r²SCAN+rVV10 in our DFT code (PAW, 480 eV, dipole correction) relaxed up to 6 Å on each side of the interface, and the same atoms of each slab alone, for up to three pairs of endings. The values are those of the pair with the highest work of separation less the cost of its two cuts, which is the potential's less what the bare slabs gain in DFT. Band edges are those of the unstrained bulk crystals in HSE06, plus any spin–orbit shift from r²SCAN in VASP, lined up by the atoms' potentials in each slab's middle, and followed to the interface along any field there.", "check_against_measurements": {"summary": "The barriers were compared with published measurements on 249 pairs, whatever face was measured and with a pair's two barriers related by its measured gap, and were 0.45 eV off for electrons and 0.53 for holes (root mean square), with the largest misses on wide gaps. Their differences between two substrates under one metal beat predicting none, though for electrons only narrowly without the gaps of over 5 eV, but those between two metals on one substrate didn't: they were 0.44 eV off against 0.38, though 70% of those measured at 0.2 eV or more had the right sign. The works were compared with those of 62 pairs, mostly from liquid drops on ceramics or glass and then raised by 28% (the median by which the solid metals' calculated surface energies exceed their liquids' measured surface tensions), and were 0.76 J/m² too high on average, most of all on nitrides, SiC and diamond, and their differences were worse than predicting none (1.04 against 0.54 J/m²). The dipole is unchecked. Where two metals' barriers were calculated to differ by 0.65 eV or more, the measured difference was typically a third of that, so a ranking of metals is the calculation's, and may not hold in real contacts. The 25 electron barriers that were calculated at 0.6 eV or less, with 1.5 eV or more for holes, were 0.5 eV too low on average. About a fifth of the library was added after this comparison: most of its magnets, ordered alloys and semimetals, every crystal of over 24 atoms, and those with Pr, Nd or a noble gas. Eleven electron barriers with those metals, seven of them Cr's, were then 0.77 eV off, or 0.43 without Cr on BN, which was 2.2 eV too low. Three more were stopped unfinished.", "properties": {"electron barrier": {"bar": "missed, with an error in a change of substrate of 0.63 eV, against a bar of 0.40 and 1.31 for predicting no change", "least_change_taken_as_resolved": "0.65 eV"}, "hole barrier": {"bar": "missed, with an error in a change of substrate of 0.80 eV, against a bar of 0.40 and 1.71 for predicting no change", "least_change_taken_as_resolved": "0.8 eV"}}, "failed": {"a barrier's change between two metals on one substrate": "an error of 0.44 eV, against a bar of 0.40 and 0.38 for predicting no change", "work of separation": "an error in a change of 1.04 J/m², against a bar of 0.45 and 0.54 for predicting no change"}}, "known_limit": "Against measurements of liquid metals on crystals with a gap, this method's works of separation did worse than predicting no change. They are those of ideal, clean faces, and can be many times the measured ones, above all on diamond, SiC and nitrides. Our DFT code often warns that a k-mesh, which is shifted off Γ, lacks the crystal's symmetry. For 107 bulk crystals with that warning, the HSE06 gaps were within 0.1 eV of VASP's. Its effect on the slabs is untested.", "warnings": ["Nothing tests how far the two crystals would react in time, or whether this interface could be grown. Other faces, endings or oxygen contents can give very different values."], "caution": "Some of these results are doubtful; see the notes after them.", "substrate": {"formula": "CdCN2", "space_group": "R-3m", "lattice_lengths_A": [3.533, 3.533, 14.586], "face": "(11-20)", "cells_in_the_ending": 1, "outer_planes_before_relaxing": "CdCN₂, CdCN₂ at 1.8 Å", "on_the_relaxed_bare_face": "each element's outermost atom lies at a depth of 0.0 Å for C, 0.0 Å for N and 0.1 Å for Cd", "hse06_gap_eV": 3.6, "r2scan_rvv10_gap_without_spin_orbit_coupling_eV": 2.73, "spin_orbit_coupling_included": true, "bare_ionisation_energy_eV": 5.53, "bare_electron_affinity_eV": 1.93}, "film": {"formula": "TaN", "space_group": "Fm-3m", "lattice_lengths_A": [4.389, 4.389, 4.389], "face": "(100)", "cells_in_the_ending": 1, "outer_planes_before_relaxing": "TaN, TaN at 2.2 Å", "on_the_relaxed_bare_face": "each element's outermost atom lies at a depth of 0.0 Å for N and 0.4 Å for Ta", "note": "The lattice lengths are the unstrained crystal's, and the bare levels the strained film's.", "bare_work_function_eV": 3.03}, "fit": "9 cells of TaN(100) on 3 of CdCN₂(11-20), with [011] along [4-40-1], in 89.3 Å² and 240 atoms; the film is strained by +2.1% and +0.9% in the plane and −0.3% along its normal", "values": {"electron_barrier_eV": 1.62, "hole_barrier_eV": 1.98, "work_of_separation_J_per_m2": 1.41, "shortest_distance_across_A": 2.12, "interface_dipole_eV": -0.52}, "standard_errors": {}, "definitions": {"electron_barrier_eV": "The substrate's conduction edge less the Fermi level.", "hole_barrier_eV": "The Fermi level less the substrate's valence edge.", "work_of_separation_J_per_m2": "The energy to part the interface into two relaxed slabs, with the film still strained.", "shortest_distance_across_A": "The shortest distance between an atom of the substrate and one of the film.", "interface_dipole_eV": "How far joining raises the film's levels against the substrate's, from where a common vacuum level puts them."}, "search": ["the learned potential PET-MAD, with D3's dispersion, relaxed 32 placings, and has a work of separation of 1.28 J/m² for this one", "CdCN₂ ends, before relaxing and in one cell of its face, in CdCN₂, CdCN₂ at 1.8 Å", "TaN ends, before relaxing and in one cell of its face, in TaN, TaN at 2.2 Å"], "other_endings": [], "bonding": "shortest distance across 2.12 Å (Ta–N, the film's atom first); contacts within 1.17 times their covalent radii and 0.7 Å of both atoms' shortest: Ta–N 6.7 per nm² at 2.12–2.33 Å, Ta–C 6.7 per nm² at 2.73–2.79 Å, Ta–Cd 2.2 per nm² at 2.74–3.04 Å", "structure": {"cell_A": [[-7.64, 5.643, 0.0], [-8.178, -5.643, 0.0], [0.0, 0.0, 44.8]], "symbols": "Cd C N N Cd C N N Cd C N N Cd C N N Cd C N N Cd C N N Cd C N N Cd C N N Cd C N N Cd C N N Cd C N N Cd C N N Cd C N N Cd C N N Cd C N N Cd C N N Cd C N N Cd C N N Cd C N N Cd C N N Cd C N N Cd C N N Cd C N N Cd C N N Cd C N N Cd C N N Cd C N N Cd C N N Cd C N N Cd C N N Cd C N N Cd C N N Cd C N N Ta N Ta N Ta N Ta N Ta N Ta N Ta N Ta N Ta N Ta N Ta N Ta N Ta N Ta N Ta N Ta N Ta N Ta N Ta N Ta N Ta N Ta N Ta N Ta N Ta N Ta N Ta N Ta N Ta N Ta N Ta N Ta N Ta N Ta N Ta N Ta N Ta N Ta N Ta N Ta N Ta N Ta N Ta N Ta N Ta N Ta N Ta N Ta N Ta N Ta N Ta N Ta N Ta N Ta N", "substrate_atoms": 132, "positions_from_the_learned_potential_A": [[-5.27, -0.0, 6.92], [-9.09, 2.82, 6.71], [-8.07, 3.51, 6.72], [-10.1, 2.12, 6.72], [-6.45, 2.82, 8.34], [-7.9, 0.0, 8.53], [-6.82, 0.57, 8.54], [-3.71, -0.57, 8.54], [-5.27, 0.0, 10.27], [-9.09, 2.82, 10.22], [-7.97, 3.31, 10.21], [-10.22, 2.33, 10.21], [-6.46, 2.82, 11.98], [-7.91, 0.0, 11.98], [-6.77, 0.48, 11.98], [-3.77, -0.48, 11.98], [-5.27, 0.0, 13.75], [-9.09, 2.82, 13.75], [-7.96, 3.3, 13.75], [-10.23, 2.35, 13.75], [-6.46, 2.82, 15.52], [-7.91, 0.0, 15.52], [-6.77, 0.48, 15.52], [-3.77, -0.48, 15.52], [-5.27, 0.0, 17.28], [-9.09, 2.82, 17.28], [-7.96, 3.3, 17.28], [-10.23, 2.35, 17.28], [-6.46, 2.82, 19.05], [-7.91, 0.0, 19.05], [-6.77, 0.48, 19.05], [-3.77, -0.48, 19.05], [-5.29, 0.01, 20.68], [-9.02, 2.84, 20.79], [-7.93, 3.4, 20.91], [-10.11, 2.28, 20.66], [-6.43, 2.86, 22.61], [-7.96, 0.02, 22.48], [-6.89, 0.6, 22.43], [-3.72, -0.53, 22.42], [-10.21, 0.3, 24.36], [-8.77, 3.03, 24.25], [-7.6, 3.26, 24.68], [-9.87, 2.84, 23.82], [-15.81, -0.0, 6.92], [-11.99, -2.82, 6.71], [-10.98, -2.13, 6.72], [-4.83, 2.12, 6.72], [-9.36, -2.82, 8.34], [-2.63, 0.0, 8.53], [-1.55, 0.57, 8.54], [-14.26, -0.57, 8.54], [-15.82, 0.0, 10.27], [-3.82, 2.82, 10.22], [-10.87, -2.33, 10.21], [-4.95, 2.33, 10.21], [-9.36, -2.82, 11.98], [-2.64, 0.0, 11.98], [-1.5, 0.48, 11.98], [-14.32, -0.48, 11.98], [-8.18, -5.64, 13.75], [-12.0, -2.82, 13.75], [-10.86, -2.35, 13.75], [-4.95, 2.35, 13.75], [-9.36, -2.82, 15.52], [-2.64, 0.0, 15.52], [-1.5, 0.48, 15.52], [-14.32, -0.48, 15.52], [-8.18, -5.64, 17.28], [-12.0, -2.82, 17.28], [-10.86, -2.35, 17.28], [-4.95, 2.35, 17.28], [-9.36, -2.82, 19.05], [-2.64, 0.0, 19.05], [-1.5, 0.48, 19.05], [-14.32, -0.48, 19.05], [-8.14, -5.6, 20.77], [-3.84, 2.82, 20.91], [-10.88, -2.34, 20.91], [-4.96, 2.34, 20.93], [-9.5, -2.81, 22.68], [-2.62, -0.03, 22.58], [-1.51, 0.49, 22.7], [-14.14, -0.5, 22.72], [-5.34, -0.17, 23.87], [-3.78, 2.58, 24.65], [-11.12, -2.18, 24.66], [-4.63, 1.69, 24.75], [-10.54, -0.0, 6.92], [-6.72, -2.82, 6.71], [-5.71, -2.13, 6.72], [-7.74, -3.52, 6.72], [-11.73, 2.82, 8.34], [-13.17, 0.0, 8.53], [-12.09, 0.57, 8.54], [-8.98, -0.57, 8.54], [-10.54, 0.0, 10.27], [-6.73, -2.82, 10.22], [-5.6, -2.33, 10.21], [-7.85, -3.31, 10.21], [-4.09, -2.82, 11.98], [-13.18, 0.0, 11.98], [-12.05, 0.48, 11.98], [-9.04, -0.48, 11.98], [-10.55, 0.0, 13.75], [-6.73, -2.82, 13.75], [-5.59, -2.35, 13.75], [-7.86, -3.3, 13.75], [-4.09, -2.82, 15.52], [-13.18, 0.0, 15.52], [-12.05, 0.48, 15.52], [-9.04, -0.48, 15.52], [-10.55, 0.0, 17.28], [-6.73, -2.82, 17.28], [-5.59, -2.35, 17.28], [-7.86, -3.3, 17.28], [-4.09, -2.82, 19.05], [-13.18, 0.0, 19.05], [-12.05, 0.48, 19.05], [-9.04, -0.48, 19.05], [-10.54, -0.03, 20.76], [-6.75, -2.84, 20.96], [-5.63, -2.33, 20.94], [-7.88, -3.32, 20.99], [-11.56, 2.8, 22.36], [-13.04, 0.05, 22.78], [-11.95, 0.6, 22.82], [-9.05, -0.55, 22.54], [-7.56, 5.58, 24.25], [-7.37, -2.58, 24.7], [-6.59, -1.66, 24.8], [-8.22, -3.48, 24.72], [-11.64, 0.4, 37.74], [-11.3, -1.79, 38.09], [-11.16, -1.78, 35.82], [-11.5, 0.42, 35.6], [-11.6, 0.39, 33.41], [-11.29, -1.81, 33.58], [-10.97, -1.76, 31.36], [-11.58, 0.39, 31.25], [-11.31, 0.36, 29.1], [-11.28, -1.83, 29.15], [-11.0, -1.86, 26.94], [-11.59, 0.31, 26.95], [-9.76, 2.91, 37.74], [-9.42, 0.72, 38.09], [-9.29, 0.73, 35.82], [-9.62, 2.92, 35.6], [-9.72, 2.9, 33.41], [-9.41, 0.7, 33.58], [-9.31, 0.56, 31.39], [-9.38, 2.8, 31.26], [-9.67, 2.78, 29.08], [-9.07, 0.67, 29.21], [-9.31, 0.57, 27.03], [-9.5, 2.81, 26.88], [-7.89, 5.42, 37.74], [-7.55, 3.22, 38.09], [-7.41, 3.24, 35.82], [-7.74, 5.43, 35.6], [-7.85, 5.4, 33.41], [-7.53, 3.21, 33.58], [-7.21, 3.16, 31.35], [-7.83, 5.26, 31.2], [-7.62, 5.4, 29.02], [-7.51, 3.17, 29.12], [-7.33, 3.08, 26.88], [-7.73, 5.35, 26.78], [-6.55, -3.36, 37.74], [-13.85, 0.09, 38.09], [-13.71, 0.11, 35.82], [-6.4, -3.34, 35.6], [-6.51, -3.37, 33.41], [-13.83, 0.07, 33.58], [-13.81, 0.04, 31.38], [-6.22, -3.33, 31.29], [-6.49, -3.53, 29.14], [-13.51, 0.01, 29.22], [-13.72, 0.0, 27.16], [-6.3, -3.43, 27.02], [-4.67, -0.85, 37.74], [-11.97, 2.6, 38.09], [-11.83, 2.61, 35.82], [-4.53, -0.84, 35.6], [-4.63, -0.87, 33.41], [-11.96, 2.58, 33.58], [-11.64, 2.6, 31.38], [-4.47, -0.88, 31.14], [-4.52, -0.86, 28.93], [-11.94, 2.55, 29.19], [-11.65, 2.52, 27.1], [-4.37, -0.96, 26.64], [-2.79, 1.66, 37.74], [-2.45, -0.54, 38.09], [-2.32, -0.52, 35.82], [-2.65, 1.67, 35.6], [-2.75, 1.64, 33.41], [-2.44, -0.56, 33.58], [-2.33, -0.69, 31.4], [-2.56, 1.59, 31.24], [-2.57, 1.7, 29.02], [-2.24, -0.57, 29.19], [-2.33, -0.67, 27.09], [-2.56, 1.53, 26.85], [-9.09, -1.48, 37.74], [-8.76, -3.67, 38.09], [-8.62, -3.66, 35.82], [-8.95, -1.46, 35.6], [-9.05, -1.49, 33.41], [-8.74, -3.69, 33.58], [-8.43, -3.82, 31.39], [-8.72, -1.62, 31.25], [-9.04, -1.53, 29.07], [-8.64, -3.7, 29.21], [-8.58, -3.68, 27.01], [-8.77, -1.56, 26.92], [-7.22, 1.03, 37.74], [-6.88, -1.16, 38.09], [-6.74, -1.15, 35.82], [-7.07, 1.04, 35.6], [-7.18, 1.01, 33.41], [-6.86, -1.18, 33.58], [-6.6, -1.12, 31.4], [-7.07, 0.98, 31.17], [-6.91, 1.02, 28.96], [-6.76, -1.25, 29.15], [-6.5, -1.14, 26.95], [-7.05, 0.95, 26.73], [-5.34, 3.54, 37.74], [-5.0, 1.34, 38.09], [-4.86, 1.36, 35.82], [-5.2, 3.55, 35.6], [-5.3, 3.52, 33.41], [-4.99, 1.32, 33.58], [-4.85, 1.29, 31.42], [-4.97, 3.52, 31.26], [-5.31, 3.45, 29.08], [-4.73, 1.33, 29.21], [-4.79, 1.29, 26.94], [-5.11, 3.49, 26.92]], "relaxed_positions_A": [[-5.27, -0.0, 6.92], [-9.09, 2.82, 6.71], [-8.07, 3.51, 6.72], [-10.1, 2.12, 6.72], [-6.45, 2.82, 8.34], [-7.9, 0.0, 8.53], [-6.82, 0.57, 8.54], [-3.71, -0.57, 8.54], [-5.27, 0.0, 10.27], [-9.09, 2.82, 10.22], [-7.97, 3.31, 10.21], [-10.22, 2.33, 10.21], [-6.46, 2.82, 11.98], [-7.91, 0.0, 11.98], [-6.77, 0.48, 11.98], [-3.77, -0.48, 11.98], [-5.27, 0.0, 13.75], [-9.09, 2.82, 13.75], [-7.96, 3.3, 13.75], [-10.23, 2.35, 13.75], [-6.46, 2.82, 15.52], [-7.91, 0.0, 15.52], [-6.77, 0.48, 15.52], [-3.77, -0.48, 15.52], [-5.27, 0.0, 17.28], [-9.09, 2.82, 17.28], [-7.96, 3.3, 17.28], [-10.23, 2.35, 17.28], [-6.46, 2.82, 19.05], [-7.91, 0.0, 19.05], [-6.77, 0.48, 19.05], [-3.77, -0.48, 19.05], [-5.33, 0.03, 20.78], [-9.07, 2.82, 20.81], [-7.95, 3.3, 20.86], [-10.2, 2.33, 20.78], [-6.64, 2.86, 22.82], [-7.94, 0.07, 22.59], [-6.84, 0.62, 22.55], [-3.82, -0.58, 22.41], [-10.62, 0.61, 24.26], [-8.93, 4.29, 24.75], [-7.87, 3.64, 24.73], [-9.95, 4.93, 24.91], [-15.81, -0.0, 6.92], [-11.99, -2.82, 6.71], [-10.98, -2.13, 6.72], [-4.83, 2.12, 6.72], [-9.36, -2.82, 8.34], [-2.63, 0.0, 8.53], [-1.55, 0.57, 8.54], [-14.26, -0.57, 8.54], [-15.82, 0.0, 10.27], [-3.82, 2.82, 10.22], [-10.87, -2.33, 10.21], [-4.95, 2.33, 10.21], [-9.36, -2.82, 11.98], [-2.64, 0.0, 11.98], [-1.5, 0.48, 11.98], [-14.32, -0.48, 11.98], [-8.18, -5.64, 13.75], [-12.0, -2.82, 13.75], [-10.86, -2.35, 13.75], [-4.95, 2.35, 13.75], [-9.36, -2.82, 15.52], [-2.64, 0.0, 15.52], [-1.5, 0.48, 15.52], [-14.32, -0.48, 15.52], [-8.18, -5.64, 17.28], [-12.0, -2.82, 17.28], [-10.86, -2.35, 17.28], [-4.95, 2.35, 17.28], [-9.36, -2.82, 19.05], [-2.64, 0.0, 19.05], [-1.5, 0.48, 19.05], [-14.32, -0.48, 19.05], [-8.2, -5.62, 20.8], [-3.84, 2.82, 20.85], [-10.87, -2.36, 20.84], [-4.97, 2.36, 20.87], [-9.48, -2.8, 22.62], [-2.73, 0.02, 22.37], [-1.67, 0.6, 22.31], [-14.27, -0.56, 22.41], [-5.11, -0.07, 24.12], [-4.03, 3.01, 24.62], [-11.39, -1.73, 24.72], [-4.89, 2.11, 24.63], [-10.54, -0.0, 6.92], [-6.72, -2.82, 6.71], [-5.71, -2.13, 6.72], [-7.74, -3.52, 6.72], [-11.73, 2.82, 8.34], [-13.17, 0.0, 8.53], [-12.09, 0.57, 8.54], [-8.98, -0.57, 8.54], [-10.54, 0.0, 10.27], [-6.73, -2.82, 10.22], [-5.6, -2.33, 10.21], [-7.85, -3.31, 10.21], [-4.09, -2.82, 11.98], [-13.18, 0.0, 11.98], [-12.05, 0.48, 11.98], [-9.04, -0.48, 11.98], [-10.55, 0.0, 13.75], [-6.73, -2.82, 13.75], [-5.59, -2.35, 13.75], [-7.86, -3.3, 13.75], [-4.09, -2.82, 15.52], [-13.18, 0.0, 15.52], [-12.05, 0.48, 15.52], [-9.04, -0.48, 15.52], [-10.55, 0.0, 17.28], [-6.73, -2.82, 17.28], [-5.59, -2.35, 17.28], [-7.86, -3.3, 17.28], [-4.09, -2.82, 19.05], [-13.18, 0.0, 19.05], [-12.05, 0.48, 19.05], [-9.04, -0.48, 19.05], [-10.47, -0.04, 20.76], [-6.73, -2.81, 20.89], [-5.59, -2.36, 20.89], [-7.88, -3.26, 20.89], [-11.61, 2.77, 22.56], [-13.13, -0.09, 22.3], [-12.04, 0.44, 22.29], [-9.04, -0.47, 22.63], [-6.42, 6.01, 24.47], [-7.6, -2.24, 24.7], [-6.75, -1.38, 24.85], [-8.46, -3.13, 24.68], [-12.07, 0.65, 37.78], [-11.73, -1.55, 38.13], [-11.59, -1.53, 35.86], [-11.92, 0.66, 35.64], [-12.03, 0.63, 33.45], [-11.71, -1.56, 33.62], [-11.29, -1.55, 31.45], [-11.67, 0.67, 31.33], [-11.63, 0.77, 29.14], [-11.43, -1.49, 29.21], [-11.28, -1.65, 26.99], [-11.71, 0.65, 27.09], [-10.19, 3.15, 37.78], [-9.85, 0.96, 38.13], [-9.71, 0.98, 35.86], [-10.04, 3.17, 35.64], [-10.15, 3.14, 33.45], [-9.84, 0.94, 33.62], [-9.41, 0.88, 31.48], [-9.74, 3.08, 31.3], [-10.02, 3.12, 29.14], [-9.47, 0.96, 29.18], [-9.33, 0.91, 27.0], [-9.77, 3.11, 27.03], [-8.31, 5.66, 37.78], [-7.97, 3.47, 38.13], [-7.83, 3.49, 35.86], [-8.17, 5.68, 35.64], [-8.27, 5.65, 33.45], [-7.96, 3.45, 33.62], [-7.54, 3.49, 31.43], [-7.95, 5.68, 31.31], [-7.83, 5.72, 29.13], [-7.73, 3.47, 29.18], [-7.62, 3.35, 26.97], [-8.02, 5.67, 27.05], [-6.97, -3.12, 37.78], [-14.27, 0.33, 38.13], [-14.14, 0.35, 35.86], [-6.83, -3.1, 35.64], [-6.93, -3.13, 33.45], [-14.26, 0.32, 33.62], [-13.86, 0.25, 31.48], [-6.57, -3.13, 31.33], [-6.79, -3.29, 29.19], [-13.76, 0.31, 29.31], [-13.98, 0.24, 27.14], [-6.61, -3.11, 27.13], [-5.1, -0.61, 37.78], [-12.4, 2.84, 38.13], [-12.26, 2.86, 35.86], [-4.95, -0.59, 35.64], [-5.06, -0.62, 33.45], [-12.38, 2.82, 33.62], [-12.0, 2.93, 31.46], [-4.7, -0.55, 31.19], [-4.74, -0.65, 28.96], [-12.26, 2.85, 29.28], [-11.96, 2.94, 27.15], [-4.72, -0.5, 26.7], [-3.22, 1.9, 37.78], [-2.88, -0.29, 38.13], [-2.74, -0.28, 35.86], [-3.07, 1.92, 35.64], [-3.18, 1.89, 33.45], [-2.87, -0.31, 33.62], [-2.5, -0.37, 31.45], [-2.82, 1.87, 31.24], [-2.99, 1.88, 29.01], [-2.47, -0.3, 29.18], [-2.58, -0.28, 26.97], [-2.78, 1.83, 26.77], [-9.52, -1.23, 37.78], [-9.18, -3.43, 38.13], [-9.04, -3.41, 35.86], [-9.37, -1.22, 35.64], [-9.48, -1.25, 33.45], [-9.17, -3.45, 33.62], [-8.81, -3.39, 31.43], [-9.07, -1.25, 31.2], [-9.23, -1.26, 28.98], [-8.97, -3.45, 29.18], [-8.87, -3.23, 26.97], [-9.1, -1.14, 26.74], [-7.64, 1.27, 37.78], [-7.3, -0.92, 38.13], [-7.16, -0.9, 35.86], [-7.5, 1.29, 35.64], [-7.6, 1.26, 33.45], [-7.29, -0.94, 33.62], [-6.88, -0.89, 31.45], [-7.23, 1.28, 31.21], [-7.29, 1.27, 28.96], [-6.96, -0.99, 29.18], [-6.85, -0.85, 26.99], [-7.18, 1.27, 26.64], [-5.76, 3.78, 37.78], [-5.43, 1.59, 38.13], [-5.29, 1.6, 35.86], [-5.62, 3.8, 35.64], [-5.73, 3.77, 33.45], [-5.41, 1.57, 33.62], [-5.01, 1.59, 31.46], [-5.3, 3.74, 31.24], [-5.53, 3.79, 29.06], [-5.13, 1.56, 29.19], [-5.04, 1.79, 26.92], [-5.39, 3.85, 26.86]], "largest_force_eV_per_A": 0.17}, "notes_on_the_results": {"warnings": ["The joined cell has rearranged, moving an atom of N in CdCN₂ by 2.7 Å, and another search could end elsewhere."]}, "run_times": ["structure search with the learned potential PET-MAD and D3 (240 atoms): 605 s on 16 vCPUs (AMD EPYC).", "r²SCAN+rVV10 potentials and edges of a bulk crystal in our DFT code (4 atoms): 4 s on 16 vCPUs (AMD EPYC).", "HSE06 band edges of a bulk crystal in our DFT code (4 atoms): 6 s on 16 vCPUs (AMD EPYC).", "r²SCAN+rVV10 relaxation of a slab in our DFT code, 5 runs (108 to 240 atoms): 240 to 2,432 s each on 16 vCPUs (Intel Xeon).", "r²SCAN+rVV10 single point of a slab in our DFT code (240 atoms): 256 s on 60 vCPUs (Intel Xeon).", "r²SCAN+rVV10 single point of a slab in our DFT code, 2 runs (108 to 132 atoms): 134 to 163 s each on 16 vCPUs (Intel Xeon)."]}